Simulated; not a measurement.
{"formula": "Y3Rh9Sn3As2", "space_group": "P-62m", "property": "Bader charges", "method": {"name": "r²SCAN, with Bader's analysis of the density", "program": "our DFT code", "known_error": "In our tests on over 100 crystals, our DFT code's and VASP's mean charges of an element differed by 0.01 e in the median, and by about 0.3 e at most, in perchlorates, where our DFT code's match a calculation with all the electrons."}, "notes": ["Sites are numbered by element in the order of the structure's list, and are given only where an element's atoms differ by 0.05 e or more.", "A Bader charge is not an oxidation state: in a salt it's usually smaller, and in an alloy it also counts how the atoms share the space.", "Our own script averages the atoms' charges, and gives any maximum of the density on a bond between two like atoms of a non-metal or metalloid to those atoms.", "Electrons between the atoms, as in an electride, count as an atom's unless the density has a maximum there.", "The values leave out spin–orbit coupling."], "structure": {"cell": {"a": 9.668, "c": 3.629}, "sites": [["Y", "3f", 0.3958, 0, 0], ["Rh", "3g", 0.1643, 0, 0.5], ["Rh", "6k", 0.1803, 0.7013, 0.5], ["Sn", "3f", 0.7624, 0, 0], ["As", "2c", "1/3", "2/3", 0]], "relaxed_in": "r²SCAN", "starting_structure": "a guess, made by putting other elements into another crystal's structure, and relaxing or resizing it with learned potentials"}, "values": {"mean_charges_e": {"Y": 1.75, "Rh": -0.69, "Sn": 0.49, "As": -0.25}, "charges_of_unlike_sites_e": {"Rh1": -0.76, "Rh2": -0.66}, "mean_basin_volumes_Å3": {"Y": 14.1, "Rh": 18.7, "Sn": 17.5, "As": 15.2}}, "ground_state": {"method": "r²SCAN", "program": "our DFT code", "energy_above_hull_meV_per_atom": 0, "magnetic_order": "none"}, "run_times": {"this_property": ["Our DFT code, r²SCAN single point with Bader charges (17 atoms, 350 k-points): 67 s on 4 vCPUs (AMD EPYC)."]}}